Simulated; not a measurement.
{"material": "amorphous Si₉₁Y₉ oxide", "family": "silicate, aluminate and oxynitride glasses", "design": {"Al": 0, "Mg": 0, "Sr": 0, "La": 0, "Y": 9, "Sc": 0, "Ta": 0, "Ti": 0, "nitrogen": 0}, "nominal_atomic_percent": {"Si": 30.8, "Y": 3.05, "O": 66.16}, "method": "One small cell of this glass, which a learned potential quenched from the melt. r²SCAN in the DFT code relaxed the atoms without spin, in a cell whose volume the potential had set, and HSE06 was run on the result. A gap lies between a cell's highest filled and lowest empty levels at Γ, so tail and defect states count. The formation energy is from the elements' crystals and O₂ and N₂ molecules, with no correction. The quench is many orders of magnitude faster than any real melt's, and the glass has no hydrogen or pores, so a deposited film may be denser or lighter. This composition may crystallise or unmix when it is really melted.", "check_against_measurements": "None of these values has been checked against measurements.", "atoms_in_the_cell": {"O": 54, "Si": 24, "Y": 4}, "shows_crystalline_order": false, "formation_energy_ev_per_atom": -3.013, "r2scan_gap_ev": 4.698, "hse06_gap_ev": 5.809, "relaxation": {"converged": true, "steps": 12, "energy_change_ev": -0.121, "largest_force_left_ev_per_angstrom": 0.042}, "structure_from_the_learned_potential": {"cubic_cell_side_angstrom": 10.744, "positions_angstrom": {"O": [[9.563, 10.564, 7.565], [9.591, 2.066, 9.171], [8.088, 2.06, 4.783], [5.72, 1.174, 0.949], [7.413, 3.326, 7.436], [3.127, 5.11, 7.563], [10.345, 2.919, 3.869], [7.359, 3.245, 0.667], [5.833, 1.269, 3.72], [2.295, 5.166, 2.632], [0.699, 8.596, 10.392], [9.547, 4.513, 10.121], [0.332, 9.311, 5.628], [6.458, 7.962, 4.911], [4.873, 3.038, 7.715], [3.769, 0.258, 2.309], [8.91, 8.184, 1.426], [9.443, 7.061, 9.794], [10.648, 6.409, 2.513], [3.783, 3.607, 5.371], [8.654, 8.524, 6.302], [2.392, 2.669, 7.449], [0.959, 0.903, 8.465], [8.999, 4.35, 5.688], [3.345, 9.322, 0.053], [1.084, 3.242, 9.742], [10.541, 2.733, 1.089], [5.705, 4.961, 1.897], [8.768, 7.692, 3.874], [2.14, 7.485, 1.571], [0.019, 8.232, 7.902], [9.837, 0.61, 2.572], [3.196, 7.47, 8.674], [3.239, 5.142, 10.207], [1.098, 6.168, 9.136], [10.166, 2.136, 6.503], [7.59, 10.226, 4.603], [8.264, 5.595, 2.049], [5.152, 7.495, 7.058], [1.533, 1.612, 2.665], [1.657, 7.447, 4.166], [3.084, 1.777, 9.979], [4.336, 9.808, 8.097], [4.44, 6.423, 4.716], [6.4, 1.639, 9.244], [4.103, 2.807, 2.238], [6.353, 1.133, 6.455], [2.21, 10.072, 4.127], [1.358, 10.0, 1.608], [8.366, 5.631, 7.97], [6.602, 5.511, 6.003], [8.161, 0.639, 0.218], [2.82, 8.602, 6.267], [7.225, 5.626, 10.415]], "Si": [[7.042, 1.755, 0.087], [10.649, 1.968, 2.583], [0.173, 7.471, 9.292], [9.431, 2.847, 5.217], [10.213, 1.255, 7.869], [3.873, 8.395, 7.512], [1.495, 6.592, 2.774], [10.26, 3.104, 10.245], [5.629, 6.823, 5.677], [2.003, 8.783, 0.658], [6.259, 2.246, 7.676], [2.208, 0.12, 2.741], [9.101, 6.964, 2.44], [7.09, 4.861, 1.133], [8.596, 5.705, 9.566], [1.777, 8.805, 5.063], [2.73, 5.938, 8.917], [10.02, 9.165, 6.844], [7.821, 4.746, 6.744], [1.961, 2.114, 8.876], [6.937, 0.944, 4.906], [7.899, 8.631, 4.871], [4.907, 1.423, 2.387], [3.571, 3.669, 6.936]], "Y": [[4.453, 0.084, 9.905], [4.329, 4.669, 3.598], [9.647, 10.041, 0.938], [2.635, 3.721, 0.841]]}}, "structure_relaxed_by_dft": {"cubic_cell_side_angstrom": 10.744, "positions_angstrom": {"O": [[9.653, 10.52, 7.583], [9.656, 2.006, 9.168], [8.049, 2.034, 4.808], [5.7, 1.15, 0.977], [7.417, 3.314, 7.471], [3.278, 5.24, 7.465], [10.291, 2.89, 3.882], [7.272, 3.28, 0.707], [5.805, 1.217, 3.751], [2.258, 5.176, 2.558], [0.719, 8.579, 10.349], [9.539, 4.419, 10.15], [0.326, 9.256, 5.61], [6.501, 7.889, 4.881], [4.851, 3.044, 7.727], [3.73, 0.268, 2.312], [8.855, 8.211, 1.389], [9.53, 6.967, 9.847], [10.61, 6.437, 2.426], [3.798, 3.59, 5.366], [8.656, 8.495, 6.323], [2.336, 2.889, 7.522], [1.054, 0.941, 8.416], [8.961, 4.332, 5.686], [3.358, 9.31, 0.035], [1.115, 3.174, 9.907], [10.357, 2.592, 1.13], [5.605, 5.045, 1.84], [8.817, 7.748, 3.854], [2.134, 7.506, 1.547], [0.034, 8.156, 7.89], [9.827, 0.51, 2.674], [3.184, 7.559, 8.636], [3.389, 5.18, 10.095], [1.186, 6.129, 9.117], [10.152, 2.105, 6.496], [7.57, 10.204, 4.67], [8.169, 5.65, 2.082], [5.192, 7.625, 7.068], [1.481, 1.605, 2.678], [1.632, 7.404, 4.126], [3.176, 1.813, 9.941], [4.253, 9.911, 8.036], [4.453, 6.391, 4.813], [6.372, 1.649, 9.27], [4.148, 2.817, 2.278], [6.316, 1.129, 6.489], [2.146, 10.026, 4.057], [1.341, 10.037, 1.529], [8.463, 5.597, 7.99], [6.594, 5.529, 6.131], [8.141, 0.699, 0.243], [2.833, 8.597, 6.195], [7.246, 5.637, 10.4]], "Si": [[7.0, 1.787, 0.124], [10.589, 1.896, 2.628], [0.226, 7.411, 9.286], [9.386, 2.828, 5.232], [10.285, 1.23, 7.855], [3.863, 8.469, 7.462], [1.448, 6.598, 2.712], [10.26, 3.021, 10.306], [5.644, 6.832, 5.738], [2.001, 8.801, 0.622], [6.236, 2.252, 7.697], [2.167, 0.125, 2.705], [9.063, 6.996, 2.414], [7.015, 4.923, 1.132], [8.641, 5.649, 9.589], [1.761, 8.766, 5.013], [2.82, 5.994, 8.834], [10.044, 9.11, 6.842], [7.829, 4.736, 6.789], [2.002, 2.168, 8.897], [6.903, 0.911, 4.948], [7.91, 8.61, 4.883], [4.888, 1.404, 2.418], [3.599, 3.733, 6.919]], "Y": [[4.483, 0.053, 9.892], [4.242, 4.734, 3.61], [9.626, 10.063, 0.937], [2.837, 3.785, 0.755]]}}, "run_times": ["a learned potential's quench at 7 K/ps in LAMMPS, 4 melts to a run, 4 runs (399 atoms): 3,320 to 3,396 s each on 4 vCPUs (AMD EPYC).", "a learned potential's quench of 6 small cells in LAMMPS (80 atoms): 174 s on 4 vCPUs (AMD EPYC).", "r²SCAN relaxation, 6 runs (80 to 82 atoms): 32 to 59 s each on 16 vCPUs (AMD EPYC, Intel Xeon).", "r²SCAN single point, 6 runs (80 to 82 atoms): 6 to 17 s each on 16 vCPUs (AMD EPYC).", "HSE06 single point, 6 runs (80 to 82 atoms): 14 to 21 s each on 16 vCPUs (AMD EPYC, Intel Xeon)."]}